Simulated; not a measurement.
{"formula": "Sc8Ni2Ir", "space_group": "C2/m", "property": "Bader charges", "method": {"name": "r²SCAN, with Bader's analysis of the density", "program": "our DFT code", "known_error": "In our tests on over 100 crystals, our DFT code's and VASP's mean charges of an element differed by 0.01 e in the median, and by about 0.3 e at most, in perchlorates, where our DFT code's match a calculation with all the electrons."}, "notes": ["Sites are numbered by element in the order of the structure's list, and are given only where an element's atoms differ by 0.05 e or more.", "A Bader charge is not an oxidation state: in a salt it's usually smaller, and in an alloy it also counts how the atoms share the space.", "Our own script averages the atoms' charges, and gives any maximum of the density on a bond between two like atoms of a non-metal or metalloid to those atoms.", "Electrons between the atoms, as in an electride, count as an atom's unless the density has a maximum there.", "The values leave out spin–orbit coupling."], "structure": {"cell": {"a": 15.691, "b": 4.68, "c": 6.246, "beta": 109.2}, "sites": [["Sc", "4i", 0.0979, 0, 0.4514], ["Sc", "4i", 0.1719, 0, 0.9739], ["Sc", "4i", 0.3047, 0, 0.6916], ["Sc", "4i", 0.4666, 0, 0.2079], ["Ni", "4i", 0.3182, 0, 0.3063], ["Ir", "2a", 0, 0, 0]], "relaxed_in": "r²SCAN", "starting_structure": "a guess, made by putting other elements into another crystal's structure, and relaxing or resizing it with learned potentials"}, "values": {"mean_charges_e": {"Sc": 1.26, "Ni": -3.1, "Ir": -3.91}, "charges_of_unlike_sites_e": {"Sc1": 1.2, "Sc2": 1.32, "Sc3": 1.21, "Sc4": 1.33}, "mean_basin_volumes_Å3": {"Sc": 13.5, "Ni": 33.0, "Ir": 42.1}}, "ground_state": {"method": "r²SCAN", "program": "our DFT code", "energy_above_hull_meV_per_atom": 0, "magnetic_order": "none"}, "run_times": {"this_property": ["Our DFT code, r²SCAN single point with Bader charges (11 atoms, 432 k-points): 25 s on 16 vCPUs (Intel Xeon)."]}}